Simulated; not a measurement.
{"material": "P6₃/mmc Os(10-10) on I4/mmm Ba₂SnO₄(001)", "family": "metals on semiconductors and insulators", "design": {"substrate": "Ba2SnO4", "film": "Os", "fit": 1}, "method": "One abrupt interface between two stoichiometric slabs in vacuum, at 0 K, with the film strained to the substrate. Indices are on the axes of each space group's standard setting. Each crystal was relaxed beforehand in r²SCAN+rVV10 in VASP. The learned potential PET-MAD ranked its faces and endings, and with D3 chose the arrangement, and but for magnetic metals and some other magnets set the film's thinning and inner displacements and each slab's far face, which DFT holds as they are. r²SCAN+rVV10 in our DFT code (PAW, 480 eV, dipole correction) relaxed up to 6 Å on each side of the interface, and the same atoms of each slab alone, for up to three pairs of endings. The values are those of the pair with the highest work of separation less the cost of its two cuts, which is the potential's less what the bare slabs gain in DFT. Band edges are those of the unstrained bulk crystals in HSE06, plus any spin–orbit shift from r²SCAN in VASP, lined up by the atoms' potentials in each slab's middle, and followed to the interface along any field there.", "check_against_measurements": {"summary": "The barriers were compared with published measurements on 249 pairs, whatever face was measured and with a pair's two barriers related by its measured gap, and were 0.45 eV off for electrons and 0.53 for holes (root mean square), with the largest misses on wide gaps. Their differences between two substrates under one metal beat predicting none, though for electrons only narrowly without the gaps of over 5 eV, but those between two metals on one substrate didn't: they were 0.44 eV off against 0.38, though 70% of those measured at 0.2 eV or more had the right sign. The works were compared with those of 62 pairs, mostly from liquid drops on ceramics or glass and then raised by 28% (the median by which the solid metals' calculated surface energies exceed their liquids' measured surface tensions), and were 0.76 J/m² too high on average, most of all on nitrides, SiC and diamond, and their differences were worse than predicting none (1.04 against 0.54 J/m²). The dipole is unchecked. Where two metals' barriers were calculated to differ by 0.65 eV or more, the measured difference was typically a third of that, so a ranking of metals is the calculation's, and may not hold in real contacts. The 25 electron barriers that were calculated at 0.6 eV or less, with 1.5 eV or more for holes, were 0.5 eV too low on average. About a fifth of the library was added after this comparison: most of its magnets, ordered alloys and semimetals, every crystal of over 24 atoms, and those with Pr, Nd or a noble gas. Eleven electron barriers with those metals, seven of them Cr's, were then 0.77 eV off, or 0.43 without Cr on BN, which was 2.2 eV too low. Three more were stopped unfinished.", "properties": {"electron barrier": {"bar": "missed, with an error in a change of substrate of 0.63 eV, against a bar of 0.40 and 1.31 for predicting no change", "least_change_taken_as_resolved": "0.65 eV"}, "hole barrier": {"bar": "missed, with an error in a change of substrate of 0.80 eV, against a bar of 0.40 and 1.71 for predicting no change", "least_change_taken_as_resolved": "0.8 eV"}}, "failed": {"a barrier's change between two metals on one substrate": "an error of 0.44 eV, against a bar of 0.40 and 0.38 for predicting no change", "work of separation": "an error in a change of 1.04 J/m², against a bar of 0.45 and 0.54 for predicting no change"}}, "known_limit": "Against measurements of liquid metals on crystals with a gap, this method's works of separation did worse than predicting no change. They are those of ideal, clean faces, and can be many times the measured ones, above all on diamond, SiC and nitrides. Our DFT code often warns that a k-mesh, which is shifted off Γ, lacks the crystal's symmetry. For 107 bulk crystals with that warning, the HSE06 gaps were within 0.1 eV of VASP's. Its effect on the slabs is untested.", "warnings": ["Nothing tests how far the two crystals would react in time, or whether this interface could be grown. Other faces, endings or oxygen contents can give very different values."], "substrate": {"formula": "Ba2SnO4", "space_group": "I4/mmm", "lattice_lengths_A": [4.144, 4.144, 13.277], "face": "(001)", "cells_in_the_ending": 1, "outer_planes_before_relaxing": "BaO, SnO₂ at 2.1 Å", "on_the_relaxed_bare_face": "each element's outermost atom lies at a depth of 0.0 Å for O, 0.1 Å for Ba and 2.0 Å for Sn", "hse06_gap_eV": 4.42, "r2scan_rvv10_gap_without_spin_orbit_coupling_eV": 3.47, "spin_orbit_coupling_included": true, "bare_ionisation_energy_eV": 4.86, "bare_electron_affinity_eV": 0.43}, "film": {"formula": "Os", "space_group": "P6_3/mmc", "lattice_lengths_A": [2.728, 2.728, 4.315], "face": "(10-10)", "cells_in_the_ending": 1, "outer_planes_before_relaxing": "Os, Os at 0.8 Å, Os at 2.4 Å", "note": "The lattice lengths are the unstrained crystal's, and the bare levels the strained film's.", "bare_work_function_eV": 5.2}, "fit": "3 cells of Os(10-10) on 2 of Ba₂SnO₄(001), with [0001] along [010], in 34.3 Å² and 72 atoms; the film is strained by +1.2% and −4.0% in the plane and +0.8% along its normal", "values": {"electron_barrier_eV": 0.71, "hole_barrier_eV": 3.72, "work_of_separation_J_per_m2": 1.52, "shortest_distance_across_A": 2.17, "interface_dipole_eV": 4.05}, "standard_errors": {}, "definitions": {"electron_barrier_eV": "The substrate's conduction edge less the Fermi level.", "hole_barrier_eV": "The Fermi level less the substrate's valence edge.", "work_of_separation_J_per_m2": "The energy to part the interface into two relaxed slabs, with the film still strained.", "shortest_distance_across_A": "The shortest distance between an atom of the substrate and one of the film.", "interface_dipole_eV": "How far joining raises the film's levels against the substrate's, from where a common vacuum level puts them."}, "search": ["the learned potential PET-MAD, with D3's dispersion, relaxed 32 placings, and has a work of separation of 1.65 J/m² for this one", "Ba₂SnO₄ ends, before relaxing and in one cell of its face, in BaO, SnO₂ at 2.1 Å", "Os ends, before relaxing and in one cell of its face, in Os, Os at 0.8 Å, Os at 2.4 Å"], "other_endings": [], "bonding": "shortest distance across 2.17 Å (Os–O, the film's atom first); contacts within 1.17 times their covalent radii and 0.7 Å of both atoms' shortest: Os–O 5.8 per nm² at 2.17–2.21 Å, Os–Ba 14.6 per nm² at 3.24–3.51 Å", "structure": {"cell_A": [[4.144, 0.0, 0.0], [0.0, 8.288, 0.0], [0.0, 0.0, 43.2]], "symbols": "O Ba Sn O O Ba O O Ba Sn O O Ba O O Ba Sn O O Ba O O Ba Sn O O Ba O O Ba Sn O O Ba O O Ba Sn O O Ba O Os Os Os Os Os Os Os Os Os Os Os Os Os Os Os Os Os Os Os Os Os Os Os Os Os Os Os Os Os Os", "substrate_atoms": 42, "positions_from_the_learned_potential_A": [[4.14, 0.0, 6.66], [2.07, 2.07, 6.76], [4.14, 0.0, 8.7], [2.07, 0.0, 8.7], [4.14, 2.07, 8.7], [2.07, 2.07, 10.64], [4.14, 0.0, 10.77], [2.07, 2.07, 13.27], [0.0, 0.0, 13.39], [2.07, 2.07, 15.34], [0.0, 2.07, 15.34], [2.07, 0.0, 15.34], [4.14, 4.14, 17.28], [2.07, 2.07, 17.41], [0.0, 0.08, 19.94], [2.07, 2.07, 20.0], [0.0, 8.29, 21.98], [2.07, 0.02, 22.04], [0.0, 2.07, 22.18], [2.07, 2.07, 23.97], [0.0, 4.36, 24.16], [4.14, 4.15, 6.66], [2.07, 6.22, 6.76], [4.14, 4.14, 8.7], [2.07, 4.14, 8.7], [4.14, 6.22, 8.7], [2.07, 6.22, 10.64], [4.14, 4.15, 10.77], [2.07, 6.22, 13.27], [0.0, 4.14, 13.39], [2.07, 6.22, 15.34], [0.0, 6.22, 15.34], [2.07, 4.14, 15.34], [4.14, 8.29, 17.28], [2.07, 6.22, 17.41], [4.14, 4.07, 19.95], [2.07, 6.21, 19.98], [0.0, 4.15, 21.98], [2.07, 4.12, 22.03], [0.0, 6.22, 21.87], [2.07, 6.21, 23.86], [0.0, 8.05, 24.16], [2.07, 3.49, 36.54], [0.0, 2.1, 35.85], [2.07, 2.1, 34.28], [0.0, 0.72, 33.48], [2.07, 3.49, 31.88], [0.0, 2.11, 31.09], [2.08, 2.1, 29.49], [0.0, 0.7, 28.73], [2.08, 3.52, 27.15], [0.0, 2.1, 26.55], [2.07, 6.25, 36.54], [0.0, 4.87, 35.85], [2.07, 4.87, 34.28], [0.0, 3.48, 33.48], [2.07, 6.25, 31.88], [0.0, 4.88, 31.09], [2.07, 4.89, 29.49], [0.0, 3.51, 28.73], [2.07, 6.25, 27.08], [0.0, 4.76, 26.2], [2.07, 0.72, 36.54], [0.0, 7.63, 35.85], [2.07, 7.63, 34.28], [0.0, 6.25, 33.48], [2.07, 0.72, 31.88], [0.0, 7.62, 31.09], [2.07, 7.61, 29.49], [0.0, 6.25, 28.64], [2.08, 0.69, 27.15], [0.0, 7.73, 26.19]], "relaxed_positions_A": [[4.14, 0.0, 6.66], [2.07, 2.07, 6.76], [4.14, 0.0, 8.7], [2.07, 0.0, 8.7], [4.14, 2.07, 8.7], [2.07, 2.07, 10.64], [4.14, 0.0, 10.77], [2.07, 2.07, 13.27], [0.0, 0.0, 13.39], [2.07, 2.07, 15.34], [0.0, 2.07, 15.34], [2.07, 0.0, 15.34], [4.14, 4.14, 17.28], [2.07, 2.07, 17.41], [0.0, 0.06, 19.91], [2.07, 2.08, 20.04], [0.0, 8.29, 21.97], [2.07, 0.02, 21.97], [0.0, 2.08, 22.08], [2.07, 2.06, 23.95], [0.0, 4.32, 24.09], [4.14, 4.15, 6.66], [2.07, 6.22, 6.76], [4.14, 4.14, 8.7], [2.07, 4.14, 8.7], [4.14, 6.22, 8.7], [2.07, 6.22, 10.64], [4.14, 4.15, 10.77], [2.07, 6.22, 13.27], [0.0, 4.14, 13.39], [2.07, 6.22, 15.34], [0.0, 6.22, 15.34], [2.07, 4.14, 15.34], [4.14, 8.29, 17.28], [2.07, 6.22, 17.41], [4.14, 4.09, 19.92], [2.07, 6.22, 20.02], [0.0, 4.15, 21.98], [2.07, 4.13, 21.98], [0.0, 6.22, 21.84], [2.07, 6.23, 23.84], [0.0, 8.14, 24.09], [2.07, 3.41, 36.55], [0.0, 2.03, 35.86], [2.07, 2.03, 34.29], [0.0, 0.64, 33.49], [2.07, 3.41, 31.88], [0.0, 2.03, 31.09], [2.07, 2.03, 29.49], [0.0, 0.62, 28.71], [2.07, 3.43, 27.15], [0.0, 2.03, 26.5], [2.07, 6.17, 36.55], [0.0, 4.79, 35.86], [2.07, 4.79, 34.29], [0.0, 3.41, 33.49], [2.07, 6.17, 31.88], [0.0, 4.79, 31.08], [2.07, 4.81, 29.48], [0.0, 3.44, 28.71], [2.07, 6.17, 27.08], [0.0, 4.71, 26.23], [2.07, 0.65, 36.55], [0.0, 7.55, 35.86], [2.07, 7.55, 34.29], [0.0, 6.17, 33.49], [2.07, 0.65, 31.88], [0.0, 7.55, 31.08], [2.07, 7.53, 29.48], [0.0, 6.17, 28.63], [2.07, 0.63, 27.15], [0.0, 7.64, 26.24]], "largest_force_eV_per_A": 0.06}, "run_times": ["structure search with the learned potential PET-MAD and D3 (72 atoms): 118 s on 16 vCPUs (AMD EPYC).", "r²SCAN+rVV10 potentials and edges of a bulk crystal in our DFT code (7 atoms): 5 s on 16 vCPUs (AMD EPYC).", "HSE06 band edges of a bulk crystal in our DFT code (7 atoms): 8 s on 16 vCPUs (Intel Xeon).", "r²SCAN+rVV10 relaxation of a slab in our DFT code (72 atoms): 497 s on 16 vCPUs (Intel Xeon).", "r²SCAN+rVV10 single point of a slab in our DFT code, 3 runs (30 to 72 atoms): 41 to 349 s each on 16 vCPUs (Intel Xeon).", "r²SCAN+rVV10 relaxation of a slab in our DFT code, 2 runs (30 to 42 atoms): 49 to 50 s each on 16 vCPUs (Intel Xeon)."]}